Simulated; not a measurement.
{"formula": "Nb11W", "space_group": "Immm", "property": "Bader charges", "method": {"name": "r²SCAN, with Bader's analysis of the density", "program": "our DFT code", "known_error": "In our tests on over 100 crystals, our DFT code's and VASP's mean charges of an element differed by 0.01 e in the median, and by about 0.3 e at most, in perchlorates, where our DFT code's match a calculation with all the electrons."}, "notes": ["Sites are numbered by element in the order of the structure's list, and are given only where an element's atoms differ by 0.05 e or more.", "A Bader charge is not an oxidation state: in a salt it's usually smaller, and in an alloy it also counts how the atoms share the space.", "Our own script averages the atoms' charges, and gives any maximum of the density on a bond between two like atoms of a non-metal or metalloid to those atoms.", "Electrons between the atoms, as in an electride, count as an atom's unless the density has a maximum there.", "The values leave out spin–orbit coupling."], "values": {"mean_charges_e": {"Nb": 0.09, "W": -1.04}, "charges_of_unlike_sites_e": {"Nb1": 0.0, "Nb2": 0.08, "Nb3": 0.22, "Nb4": 0.01, "Nb5": 0.1}, "mean_basin_volumes_Å3": {"Nb": 17.5, "W": 21.3}}, "structure": {"cell": {"a": 4.619, "b": 9.355, "c": 9.89}, "sites": [["Nb", "2a", 0, 0, 0], ["Nb", "4h", 0, 0.2515, 0.5], ["Nb", "4i", 0, 0, 0.337], ["Nb", "4j", 0.5, 0, 0.1667], ["Nb", "8l", 0, 0.2549, 0.1644], ["W", "2d", 0.5, 0, 0.5]], "relaxed_in": "r²SCAN", "starting_structure": "a guess, made by putting other elements into another crystal's structure, and relaxing or resizing it with learned potentials"}, "ground_state": {"method": "r²SCAN", "program": "our DFT code", "energy_above_hull_meV_per_atom": 5, "magnetic_order": "none"}, "run_times": {"this_property": ["Our DFT code, r²SCAN single point with Bader charges (12 atoms, 432 k-points): 18 s on 16 vCPUs (AMD EPYC)."]}}